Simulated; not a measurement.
{"property": "nucleation of a metal on a surface: a small cluster, flat against heaped", "metal": "Nb", "atoms": 6, "substrate": "a free monolayer of MoS₂, with one top S in 16 missing", "series": ["Nb clusters on a free monolayer of MoS₂, with one top S in 16 missing, by the number of atoms", "Clusters of 6 atoms on a free monolayer of MoS₂, with one top S in 16 missing, by the metal", "Clusters of 6 Nb atoms, by the substrate"], "slab": "The sheet has the bulk crystal's lattice, and one atom is held so that it can't drift. Its cell has 47 atoms.", "method": "Plane-wave PAW DFT, with a dipole correction, a 2×2 k-mesh and 0.03 eV of Gaussian smearing, from which the energies are extrapolated to none. r²SCAN+rVV10 (cutoff 450 eV) chose the structures. PBEsol (420 eV) and rev-vdW-DF2 (420 eV) relaxed those again wherever they give a value, with no wider search. All are on r²SCAN+rVV10's lattice. HSE06+D3(BJ) (420 eV) gives single points on r²SCAN+rVV10's structures. In the DFT code each final energy had a search for lower electronic states with collinear spins, which doesn't try every magnetic order. There is no spin–orbit, zero-point or thermal term, and no vibrations were calculated. The free atom is in each method's lowest state, which needn't be the real atom's.", "search": "The learned potentials PET-MAD-S v1.6.0 and PET-OMat-S v1.0.0 (with D3) and a third one relaxed 490 random, grown and altered starts, and any that split or came within 4.3 Å of its periodic image was dropped. r²SCAN+rVV10 at 450 eV on a 1×1 k-mesh shifted off Γ began to relax 26 of their low structures, and went on with 5, of which 4 had the full settings. A potential also chose some of the relaxations' steps, but every structure here ends on DFT's own forces (at most 0.06 eV/Å, or 0.08 in the other relaxed methods).", "definitions": "A cluster is heaped if an atom sits on top of others, or stands over 1.2 Å above one and clearly further from the slab, so an upright one counts. Any other is called flat, and can be tilted, puckered or even three-dimensional. Either may be a saddle. One under which a bond of the slab has parted counts apart, as reacted. Reactions, alloying and defects weren't searched for. But for their difference, the energies are of the lower of flat and heaped, and a positive binding is a gain.", "known_errors": "This method missed our own marks against measurements. In r²SCAN+rVV10, dimers' binding on metals had a median error of 47% (0.09 eV; always guessing the measured median gives 34%), too strong in 6 of 14, with the right sign in 10 of 11 changes over 0.1 eV. Lone atoms' binding, nearly all on metals, had a median error of 26% (0.53 eV; always guessing the measured median gives 15%), too strong in 21 of 26, with the right sign in 48 of 62 changes over 0.1 eV. Whether the flat cluster of six is the lower gave the observed wetting in 50 of 59 pairs, and wrongly said 'wets' in 9 and 'does not wet' in 0, while guessing that metals alone are wetted gets 50. No nitride, silica or passivated face was among these. A search of twice the effort from another seed, on 25 random pairs of this sort, ended over 0.1 eV lower for 8 of 129 structures and as much higher for 1 (by at most 1.2 eV, or 11% of that one's binding against free atoms). It found 6 forms that the first hadn't, and missed 3. With a denser mesh (and a metal one layer thicker) or a wider sheet, the binding per atom of 12 clusters of four against free atoms moved by at most 0.09 eV (2%). Heaped less flat moved by at most 0.11 eV (10% of its mean size), but for one case whose new search missed the lowest heap, by 2.0 eV.", "doubts": ["The lone adatom sits in the cell's one vacancy, so a binding against lone adatoms or smaller clusters sets one cluster on one vacancy against parts that each have their own. It's far weaker than the binding of an atom that arrives over the perfect sheet, and a negative value doesn't mean that the atoms repel.", "Some of these results are doubtful; see the notes after them."], "note": "Its flat form's atoms differ in height by 1.7 Å, so that form isn't a level layer.", "energies_eV": {"heaped less flat, for the whole cluster (positive if flat is lower)": {"r²SCAN+rVV10": -1.44, "PBEsol": -1.21, "rev-vdW-DF2": -1.41, "HSE06+D3(BJ)": -1.09}, "binding per atom, against lone adatoms": {"r²SCAN+rVV10": -0.53, "PBEsol": -0.22, "rev-vdW-DF2": -0.28, "HSE06+D3(BJ)": -0.88}, "binding of the last atom, against a lone adatom": {"r²SCAN+rVV10": 0.15, "PBEsol": 0.51, "rev-vdW-DF2": 0.32}, "energy per atom over the bulk metal": {"r²SCAN+rVV10": 1.75, "PBEsol": 1.74, "rev-vdW-DF2": 1.72}, "binding per atom, against free atoms": {"r²SCAN+rVV10": 5.01, "PBEsol": 5.96, "rev-vdW-DF2": 5.62, "HSE06+D3(BJ)": 5.17}, "binding against two clusters, of 4 and 2 atoms": {"r²SCAN+rVV10": 0.41, "PBEsol": 0.34, "rev-vdW-DF2": 0.57, "HSE06+D3(BJ)": -0.39}, "binding against two clusters, of 3 and 3 atoms": {"r²SCAN+rVV10": 1.45, "PBEsol": 1.55, "rev-vdW-DF2": 1.53}}, "agreement_on_the_sign": {"heaped less flat, for the whole cluster (positive if flat is lower)": "all 4 methods agree", "binding per atom, against lone adatoms": "all 4 methods agree"}, "reacted_over_the_lowest_intact_in_r²SCAN+rVV10_eV": -2.15, "structures_in_r²SCAN+rVV10": {"surface_cell_ang": [[12.69, 0.0], [-6.35, 10.99]], "flat": {"shape": "three-dimensional", "raised_atoms": 0, "distances_between_neighbours_ang": [2.51, 2.54, 2.63, 2.63, 2.66, 2.66, 2.75, 2.98, 3.16], "each_atom's_nearest_in_the_slab_ang": ["S 2.37, S 2.37, S 2.68", "S 2.33, S 2.37, S 2.62", "S 2.37, S 2.39, S 2.70", "S 2.33, S 2.58", "S 2.60, S 2.62, Mo 2.74, Mo 2.76", "S 2.48"], "heights_over_the_clean_slab's_highest_atom_but_H_ang": [1.68, 1.62, 1.67, 1.69, 0.51, 2.17], "largest_move_of_a_slab_atom_but_H_ang": 0.34, "bader_charge_e": 3.67, "atoms'_Hirshfeld_moments_muB": [0.7, 0.3, 0.0, 0.1, 0.0, 0.0], "moment_of_the_cell_muB": 2.0, "highest_filled_and_lowest_empty_level_on_the_mesh_from_the_vacuum_eV": [-3.67, -3.53], "binding_within_the_cluster_lifted_off_and_frozen_eV": 16.17, "binding_of_that_frozen_cluster_to_the_slab_eV": 12.42, "distance_to_its_periodic_image_ang": 6.3, "atoms_from_its_middle_ang": ["Nb -0.05 -2.42 0.12", "Nb 2.58 -2.50 0.06", "Nb 1.24 -0.10 0.11", "Nb -1.71 0.27 0.13", "Nb -1.96 2.61 -1.05", "Nb -0.10 2.14 0.62"], "nearest_slab_atoms_ang": ["S 1.23 -3.69 -1.42", "S -0.38 -0.73 -1.50", "S 3.00 -0.68 -1.39", "S 1.09 2.03 -1.55", "S -3.51 -0.65 -1.47", "S -3.49 4.65 -1.55", "S 4.42 -3.53 -1.50", "S -0.40 4.66 -1.53", "S -1.93 -3.50 -1.45", "Mo -0.36 2.97 -3.25", "Mo -3.57 2.91 -3.27", "Mo -1.92 0.30 -3.06", "Mo 2.82 -2.57 -3.06", "S -5.01 2.00 -1.57", "Mo 1.30 0.10 -3.08", "Mo -0.34 -2.60 -3.07"]}, "heaped": {"shape": "three-dimensional", "raised_atoms": 2, "distances_between_neighbours_ang": [2.3, 2.58, 2.61, 2.61, 2.7, 2.7, 2.72, 2.72, 2.82, 2.82, 2.85, 3.0], "each_atom's_nearest_in_the_slab_ang": ["S 2.38, S 2.60", "S 2.58, S 2.58, Mo 2.75", "S 2.38, S 2.60", "S 4.30", "S 4.64", "S 2.45, S 2.45, S 2.72"], "heights_over_the_clean_slab's_highest_atom_but_H_ang": [1.64, 0.68, 1.64, 3.84, 3.47, 1.63], "largest_move_of_a_slab_atom_but_H_ang": 0.25, "bader_charge_e": 2.41, "atoms'_Hirshfeld_moments_muB": [-0.2, 0.5, -0.2, -0.2, -0.6, 0.7], "moment_of_the_cell_muB": 0.0, "highest_filled_and_lowest_empty_level_on_the_mesh_from_the_vacuum_eV": [-3.82, -3.33], "binding_within_the_cluster_lifted_off_and_frozen_eV": 20.72, "binding_of_that_frozen_cluster_to_the_slab_eV": 9.32, "distance_to_its_periodic_image_ang": 9.4, "atoms_from_its_middle_ang": ["Nb -1.50 0.01 -0.51", "Nb 0.00 -1.90 -1.47", "Nb 1.50 0.01 -0.51", "Nb 0.00 0.94 1.69", "Nb 0.00 -1.33 1.32", "Nb 0.00 2.26 -0.52"], "nearest_slab_atoms_ang": ["S -1.71 1.70 -2.18", "S 1.72 1.70 -2.18", "S -1.55 -3.79 -2.30", "S 1.55 -3.79 -2.30", "S -3.13 -1.09 -2.21", "S 3.13 -1.09 -2.21", "S 0.00 4.41 -2.20", "Mo 0.00 -3.00 -3.99", "Mo -1.53 -0.19 -3.75", "Mo 1.53 -0.19 -3.75", "Mo 0.00 2.56 -3.75"]}, "reacted": {"shape": "three-dimensional", "distances_between_neighbours_ang": [2.45, 2.57, 2.66, 2.69, 2.82, 2.95, 3.12], "each_atom's_nearest_in_the_slab_ang": ["S 2.45, S 2.53, S 2.56, Mo 2.73, Mo 2.74", "S 2.36, S 2.48", "S 2.45, S 2.66, Mo 2.74, Mo 2.76", "S 2.31, S 2.33, S 2.38, S 2.59", "S 2.56, S 2.61, S 2.63, Mo 2.69, S 2.77", "S 2.37, S 2.54, S 2.60"], "heights_over_the_clean_slab's_highest_atom_but_H_ang": [0.51, 1.64, 0.56, 1.42, 0.66, 1.74], "slab_bonds_parted": {"Mo–S": 6}, "largest_move_of_a_slab_atom_but_H_ang": 4.93, "bader_charge_e": 5.73, "atoms'_Hirshfeld_moments_muB": [0.0, 0.0, 0.0, 0.0, 0.0, 0.0], "moment_of_the_cell_muB": 0.0, "highest_filled_and_lowest_empty_level_on_the_mesh_from_the_vacuum_eV": [-4.53, -4.06], "distance_to_its_periodic_image_ang": 5.4, "atoms_from_its_middle_ang": ["Nb -0.53 -0.02 -0.58", "Nb -2.87 -0.58 0.55", "Nb -2.17 -2.67 -0.53", "Nb 1.80 3.61 0.33", "Nb 2.25 0.93 -0.43", "Nb 1.51 -1.27 0.65"], "nearest_slab_atoms_ang": ["S 2.41 2.02 1.88", "S 3.50 3.11 -1.18", "S -4.45 0.36 -0.92", "S 0.23 -2.43 -0.97", "S 0.06 2.35 -0.71", "S -0.73 -0.88 1.79", "S 2.02 5.84 -0.97", "S 3.39 -2.28 -0.83", "S -1.25 -5.12 -1.03", "Mo 3.56 1.25 -2.76", "Mo -1.16 -1.47 -2.80", "Mo 0.38 1.24 -2.83", "Mo -2.80 -4.26 -2.67", "S 4.92 0.39 -0.95", "Mo 1.95 4.07 -2.67", "Mo -4.32 -1.53 -2.41", "Mo 1.89 -1.38 -2.51", "Mo -2.78 1.18 -2.48"]}}, "states_in_HSE06+D3(BJ)": {"flat": {"moment_of_the_cell_muB": 0.0, "highest_filled_and_lowest_empty_level_on_the_mesh_from_the_vacuum_eV": [-3.72, -3.26]}, "heaped": {"moment_of_the_cell_muB": 0.0, "highest_filled_and_lowest_empty_level_on_the_mesh_from_the_vacuum_eV": [-3.96, -3.05]}, "clean slab": {"band_edges_from_the_vacuum_on_a_3x3_mesh_through_Gamma_eV": [-6.25, -4.62]}, "D3's_part_of_heaped_less_flat_which_can_jump_with_coordination_eV": 0.75}, "lone_adatom": {"binding_against_the_free_atom_eV": {"r²SCAN+rVV10": 5.54, "PBEsol": 6.18, "rev-vdW-DF2": 5.9, "HSE06+D3(BJ)": 6.06}, "in_r²SCAN+rVV10": {"each_atom's_nearest_in_the_slab_ang": ["Mo 2.62, Mo 2.62, S 2.68, S 2.68, Mo 2.91"], "heights_over_the_clean_slab's_highest_atom_but_H_ang": [0.27], "largest_move_of_a_slab_atom_but_H_ang": 0.15, "bader_charge_e": 0.95, "atoms'_Hirshfeld_moments_muB": [0.9], "moment_of_the_cell_muB": 1.0, "highest_filled_and_lowest_empty_level_on_the_mesh_from_the_vacuum_eV": [-4.72, -3.99]}}, "free_atom's_unpaired_electrons": {"r²SCAN+rVV10": 5.0, "PBEsol": 5.0, "rev-vdW-DF2": 5.0, "HSE06+D3(BJ)": 5.0}, "bulk_metal_cohesive_energy_eV": {"r²SCAN+rVV10": 6.76, "PBEsol": 7.7, "rev-vdW-DF2": 7.34}, "clean_slab_in_r²SCAN+rVV10": {"band_edges_from_the_vacuum_on_a_3x3_mesh_through_Gamma_eV": [-6.02, -4.85]}, "other_runs": "Those of the lone adatom, the clean slab and the other references are in this pair's record of two atoms, and each smaller cluster's in its own.", "notes_on_the_results": {"doubts": ["With 2, 3, 4, 5 and 6 Nb a reacted structure lies lower in r²SCAN+rVV10, so the intact ones that the energies use are only metastable.", "The program questioned the state or energy of the flat cluster in HSE06+D3(BJ) (changed_filling), the free atom in PBEsol (fractionally_occupied_shell) and the free atom in rev-vdW-DF2 (fractionally_occupied_shell)."]}, "run_times": ["relaxations with a learned potential, and not DFT, 5 runs (53 atoms): 1 to 32 s each on one shared H100.", "search for a cluster's structures on the learned potential PET-MAD-S v1.6.0 (53 atoms): 339 s on 8 vCPUs (AMD EPYC).", "search for a cluster's structures on the learned potential PET-OMat-S v1.0.0 (53 atoms): 213 s on 8 vCPUs (Intel Xeon).", "r²SCAN+rVV10 points of a first look at a cluster, in the DFT code, 16 runs (53 atoms): 13 to 17 s each on one H100.", "r²SCAN+rVV10 points of a first look at a cluster (first steps chosen on PET-OMat-S v1.0.0, corrected to them), in the DFT code, 4 runs (53 atoms): 20 to 22 s each on one H100.", "r²SCAN+rVV10 points of a first look at a cluster (first steps chosen on PET-MAD-S v1.6.0, corrected to them), in the DFT code, 6 runs (53 atoms): 21 to 25 s each on one H100.", "r²SCAN+rVV10 points that relax a cluster, in the DFT code, 3 runs (53 atoms): 15 to 17 s each on one H100.", "r²SCAN+rVV10 points that relax a cluster (first steps chosen on PET-MAD-S v1.6.0, corrected to them), in the DFT code, 2 runs (53 atoms): 16 to 18 s each on one H100.", "r²SCAN+rVV10 points that relax a cluster, with the search for lower states, in the DFT code, 2 runs (53 atoms): 33 to 35 s each on one H100.", "r²SCAN+rVV10 points that relax a cluster, with the search for lower states (first steps chosen on PET-MAD-S v1.6.0, corrected to them), in the DFT code, 2 runs (53 atoms): 32 to 57 s each on one H100.", "PBEsol points that relax a cluster, with the search for lower states, in the DFT code (53 atoms): 19 s on one H100.", "rev-vdW-DF2 points that relax a cluster, with the search for lower states, in the DFT code (53 atoms): 26 s on one H100.", "HSE06+D3(BJ) single point of a cluster on its slab, with the search for lower states, in the DFT code, 2 runs (53 atoms): 49 to 63 s each on one H100.", "r²SCAN+rVV10 single points of a cluster lifted off its slab, with the search for lower states, in the DFT code, 2 runs (6 atoms): 21 s each on one H100.", "PBEsol points that relax a cluster, with the search for lower states (first steps chosen on PET-MAD-S v1.6.0, corrected to them), in the DFT code (53 atoms): 29 s on one H100.", "rev-vdW-DF2 points that relax a cluster, with the search for lower states (first steps chosen on PET-MAD-S v1.6.0, corrected to them), in the DFT code (53 atoms): 32 s on one H100."]}